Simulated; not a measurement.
{"property": "nucleation of a metal on a surface: a small cluster, flat against heaped", "metal": "Sb", "atoms": 2, "substrate": "monolayer h-BN", "series": ["Sb clusters on monolayer h-BN, by the number of atoms", "Clusters of 2 atoms on monolayer h-BN, by the metal", "Clusters of 2 Sb atoms, by the substrate"], "slab": "It's one free-standing layer. Its cell has 50 atoms.", "method": "Plane-wave PAW DFT, with a dipole correction, a 2×2 k-mesh and 0.03 eV of Gaussian smearing, from which the energies are extrapolated to none. r²SCAN+rVV10 (cutoff 510 eV) chose the structures. PBEsol (510 eV) and rev-vdW-DF2 (510 eV) relaxed those again wherever they give a value, with no wider search. Each of these has its own lattice constant. HSE06+D3(BJ) (510 eV) gives single points on r²SCAN+rVV10's structures. In the DFT code each final energy had a search for lower electronic states with collinear spins, which doesn't try every magnetic order. There is no spin–orbit, zero-point or thermal term, and no vibrations were calculated. The free atom is in each method's lowest state, which needn't be the real atom's.", "search": "The learned potentials PET-MAD-S v1.6.0 and PET-OMat-S v1.0.0 (with D3) and a third one relaxed 350 random, grown and altered starts, and any that split or came within 4.3 Å of its periodic image was dropped. r²SCAN+rVV10 at 450 eV on a 1×1 k-mesh shifted off Γ began to relax 8 of their low structures, and went on with 4, of which 3 had the full settings. A potential also chose some of the relaxations' steps, but every structure here ends on DFT's own forces (at most 0.06 eV/Å, or 0.08 in the other relaxed methods).", "definitions": "A cluster is heaped if an atom sits on top of others, or stands over 1.2 Å above one and clearly further from the slab, so an upright one counts. Any other is called flat, and can be tilted, puckered or even three-dimensional. Either may be a saddle. One under which a bond of the slab has parted counts apart, as reacted. Reactions, alloying and defects weren't searched for. But for their difference, the energies are of the lower of flat and heaped, and a positive binding is a gain.", "known_errors": "This method missed our own marks against measurements. In r²SCAN+rVV10, dimers' binding on metals had a median error of 47% (0.09 eV; always guessing the measured median gives 34%), too strong in 6 of 14, with the right sign in 10 of 11 changes over 0.1 eV. Lone atoms' binding, nearly all on metals, had a median error of 26% (0.53 eV; always guessing the measured median gives 15%), too strong in 21 of 26, with the right sign in 48 of 62 changes over 0.1 eV. Whether the flat cluster of six is the lower gave the observed wetting in 50 of 59 pairs, and wrongly said 'wets' in 9 and 'does not wet' in 0, while guessing that metals alone are wetted gets 50. No nitride, silica or passivated face was among these. A search of twice the effort from another seed, on 25 random pairs of this sort, ended over 0.1 eV lower for 8 of 129 structures and as much higher for 1 (by at most 1.2 eV, or 11% of that one's binding against free atoms). It found 6 forms that the first hadn't, and missed 3. With a denser mesh (and a metal one layer thicker) or a wider sheet, the binding per atom of 12 clusters of four against free atoms moved by at most 0.09 eV (2%). Heaped less flat moved by at most 0.11 eV (10% of its mean size), but for one case whose new search missed the lowest heap, by 2.0 eV.", "energies_eV": {"binding per atom, against lone adatoms": {"r²SCAN+rVV10": 1.41, "PBEsol": 1.75, "rev-vdW-DF2": 1.64, "HSE06+D3(BJ)": 1.38}, "binding of the last atom, against a lone adatom": {"r²SCAN+rVV10": 2.82, "PBEsol": 3.5, "rev-vdW-DF2": 3.28, "HSE06+D3(BJ)": 2.76}, "binding per atom, against free atoms": {"r²SCAN+rVV10": 1.57, "PBEsol": 1.8, "rev-vdW-DF2": 1.81, "HSE06+D3(BJ)": 1.63}}, "agreement_on_the_sign": {"binding per atom, against lone adatoms": "all 4 methods agree"}, "forms_not_found": {"heaped": "The potentials' search gave no heaped structure, so DFT tried none."}, "structures_in_r²SCAN+rVV10": {"surface_cell_ang": [[12.5, 0.0], [6.25, 10.82]], "flat": {"shape": "a line", "raised_atoms": 0, "distances_between_neighbours_ang": [2.48], "each_atom's_nearest_in_the_slab_ang": ["N 3.64", "N 3.63"], "heights_over_the_clean_slab's_highest_atom_but_H_ang": [3.58, 3.57], "largest_move_of_a_slab_atom_but_H_ang": 0.06, "bader_charge_e": 0.03, "atoms'_Hirshfeld_moments_muB": [0.0, 0.0], "moment_of_the_cell_muB": 0.0, "highest_filled_and_lowest_empty_level_on_the_mesh_from_the_vacuum_eV": [-5.91, -3.54], "binding_within_the_cluster_lifted_off_and_frozen_eV": 2.83, "binding_of_that_frozen_cluster_to_the_slab_eV": 0.32, "distance_to_its_periodic_image_ang": 10.0, "atoms_from_its_middle_ang": ["Sb 0.71 1.02 0.00", "Sb -0.71 -1.02 0.00"], "nearest_slab_atoms_ang": ["N -0.76 -0.97 -3.63", "N 0.48 1.19 -3.63", "B 1.74 0.47 -3.61", "B 0.49 -1.69 -3.61", "B -2.01 -1.70 -3.60", "B -0.77 0.47 -3.62", "B 0.48 2.63 -3.59"]}}, "states_in_HSE06+D3(BJ)": {"flat": {"moment_of_the_cell_muB": 0.0, "highest_filled_and_lowest_empty_level_on_the_mesh_from_the_vacuum_eV": [-6.11, -3.28]}, "clean slab": {"band_edges_from_the_vacuum_on_a_3x3_mesh_through_Gamma_eV": [-6.57, -0.9]}}, "lone_adatom": {"binding_against_the_free_atom_eV": {"r²SCAN+rVV10": 0.17, "PBEsol": 0.05, "rev-vdW-DF2": 0.18, "HSE06+D3(BJ)": 0.24}, "in_r²SCAN+rVV10": {"each_atom's_nearest_in_the_slab_ang": ["N 3.77"], "heights_over_the_clean_slab's_highest_atom_but_H_ang": [3.5], "largest_move_of_a_slab_atom_but_H_ang": 0.02, "bader_charge_e": 0.02, "atoms'_Hirshfeld_moments_muB": [2.8], "moment_of_the_cell_muB": 3.0, "highest_filled_and_lowest_empty_level_on_the_mesh_from_the_vacuum_eV": [-5.67, -3.01]}}, "free_atom's_unpaired_electrons": {"r²SCAN+rVV10": 3.0, "PBEsol": 3.0, "rev-vdW-DF2": 3.0, "HSE06+D3(BJ)": 3.0}, "clean_slab_in_r²SCAN+rVV10": {"band_edges_from_the_vacuum_on_a_3x3_mesh_through_Gamma_eV": [-6.04, -0.84]}, "run_times": ["relaxations with a learned potential, and not DFT, 5 runs (51 to 52 atoms): 1 to 6 s each on one shared H100.", "search for a cluster's structures on the learned potential PET-MAD-S v1.6.0, 2 runs (51 to 52 atoms): 92 to 327 s each on 8 vCPUs (AMD EPYC).", "search for a cluster's structures on the learned potential PET-OMat-S v1.0.0, 2 runs (51 to 52 atoms): 83 to 301 s each on 8 vCPUs (AMD EPYC).", "r²SCAN+rVV10 points of a first look at a cluster, in the DFT code, 5 runs (51 to 52 atoms): 41 to 215 s each on 8 vCPUs (AMD EPYC, AMD EPYC 9755, Intel Xeon).", "r²SCAN+rVV10 points of a first look at a cluster (first steps chosen on PET-MAD-S v1.6.0, corrected to them), in the DFT code, 2 runs (51 to 52 atoms): 73 to 118 s each on 8 vCPUs (AMD EPYC).", "r²SCAN+rVV10 points of a first look at a cluster (first steps chosen on PET-OMat-S v1.0.0, corrected to them), in the DFT code, 8 runs (51 to 52 atoms): 46 to 245 s each on 8 vCPUs (AMD EPYC, AMD EPYC 9755, Intel Xeon).", "r²SCAN+rVV10 points that relax a cluster (first steps chosen on PET-OMat-S v1.0.0, corrected to them), in the DFT code (52 atoms): 31 s on 8 vCPUs (AMD EPYC 9755).", "r²SCAN+rVV10 points that relax a cluster, with the search for lower states, in the DFT code, 4 runs (51 to 52 atoms): 101 to 459 s each on 16 vCPUs (AMD EPYC 9755, Intel Xeon, Intel Xeon 6975P-C).", "r²SCAN+rVV10 points that relax a cluster, with the search for lower states (first steps chosen on PET-MAD-S v1.6.0, corrected to them), in the DFT code (52 atoms): 81 s on 16 vCPUs (AMD EPYC).", "PBEsol points that relax a cluster, with the search for lower states, in the DFT code, 2 runs (51 to 52 atoms): 47 to 87 s each on 16 vCPUs (AMD EPYC, Intel Xeon).", "rev-vdW-DF2 points that relax a cluster, with the search for lower states, in the DFT code, 2 runs (51 to 52 atoms): 106 to 107 s each on 16 vCPUs (AMD EPYC, Intel Xeon 6975P-C).", "HSE06+D3(BJ) single point of a cluster on its slab, with the search for lower states, in the DFT code, 2 runs (51 to 52 atoms): 283 to 349 s each on 32 vCPUs (AMD EPYC).", "r²SCAN+rVV10 single points of a cluster lifted off its slab, with the search for lower states, in the DFT code (2 atoms): 42 s on 8 vCPUs (AMD EPYC).", "r²SCAN+rVV10 scan of a sheet's lattice constant in the DFT code (2 atoms): 7 s on 8 vCPUs (AMD EPYC).", "r²SCAN+rVV10 relaxation of a clean slab (50 atoms): 45 s on 16 vCPUs (AMD EPYC).", "test of whether clusters break a slab's bonds, on the learned potential PET-MAD-S v1.6.0 (54 atoms): 118 s on 4 vCPUs (AMD EPYC).", "test of whether clusters break a slab's bonds, on the learned potential PET-OMat-S v1.0.0 (54 atoms): 68 s on 4 vCPUs (Intel Xeon).", "drawing of a cluster's random starts, 14 runs (51 to 56 atoms): 2 to 5 s each on 4 vCPUs (AMD EPYC, Intel Xeon).", "PBEsol scan of a sheet's lattice constant in the DFT code (2 atoms): 7 s on 8 vCPUs (AMD EPYC).", "PBEsol relaxation of a clean slab, 2 runs (50 atoms): 6 to 28 s each on 16 vCPUs (AMD EPYC).", "rev-vdW-DF2 scan of a sheet's lattice constant in the DFT code (2 atoms): 8 s on 8 vCPUs (AMD EPYC).", "rev-vdW-DF2 relaxation of a clean slab, 2 runs (50 atoms): 8 to 46 s each on 16 vCPUs (AMD EPYC).", "r²SCAN+rVV10 single point of a clean slab, with the search for lower states, in the DFT code (50 atoms): 43 s on 16 vCPUs (AMD EPYC).", "r²SCAN+rVV10 states of a free atom in the DFT code (1 atoms): 122 s on 8 vCPUs (AMD EPYC).", "r²SCAN+rVV10 single point of a clean slab, for its band edges, in the DFT code (50 atoms): 10 s on one H200.", "PBEsol single point of a clean slab, with the search for lower states, in the DFT code (50 atoms): 32 s on 16 vCPUs (AMD EPYC).", "PBEsol states of a free atom in the DFT code (1 atoms): 46 s on 8 vCPUs (Intel Xeon).", "rev-vdW-DF2 single point of a clean slab, with the search for lower states, in the DFT code (50 atoms): 36 s on 16 vCPUs (AMD EPYC).", "rev-vdW-DF2 states of a free atom in the DFT code (1 atoms): 109 s on 8 vCPUs (Intel Xeon).", "HSE06+D3(BJ) single point of a clean slab, with the search for lower states, in the DFT code (50 atoms): 21 s on one H100.", "HSE06+D3(BJ) states of a free atom in the DFT code (1 atoms): 38 s on 8 vCPUs (Intel Xeon).", "HSE06+D3(BJ) single point of a clean slab, for its band edges, in the DFT code (50 atoms): 11 s on one H200."]}